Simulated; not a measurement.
{"material": "Ia-3 In₂O₃(110) on Pca2₁ HfO₂(110)", "family": "junctions of semiconductors and insulators", "design": {"substrate": "HfO2 Pca2_1", "film": "In2O3", "fit": 1}, "method": "One abrupt interface between two stoichiometric slabs in vacuum, at 0 K, with the film strained to the substrate. Indices are on the axes of each space group's standard setting. Each crystal was relaxed beforehand in r²SCAN+rVV10 in VASP. The learned potential PET-MAD ranked its faces and endings, and with D3 chose the arrangement, and but for magnetic metals and some other magnets set the film's thinning and inner displacements and each slab's far face, which DFT holds as they are. r²SCAN+rVV10 in our DFT code (PAW, 480 eV, dipole correction) relaxed up to 6 Å on each side of the interface, and the same atoms of each slab alone, for up to three pairs of endings. The values are those of the pair with the highest work of separation less the cost of its two cuts, which is the potential's less what the bare slabs gain in DFT. Band edges are those of the unstrained bulk crystals in HSE06, plus any spin–orbit shift from r²SCAN in VASP, lined up by the atoms' potentials in each slab's middle, and followed to the interface along any field there.", "check_against_measurements": {"summary": "The valence offsets were compared with published measurements on 103 pairs, whatever face was measured, and the conduction offsets on 40, many of them derived from measured gaps. They were 0.91 and 0.93 eV off (root mean square). Half of the valence offsets were within 0.38 eV, but 19 missed by over 1 eV, and the worst by 3.9 eV. Sorted afterwards, those with a face that is said to be made neutral by a partly filled plane, or with a warning of a field, did no better than predicting no change, and those with a gap of over 6 eV were about 1.2 eV off. The work and the dipole are unchecked. About a fifth of the library was added after this comparison: most of its magnets, ordered alloys and semimetals, every crystal of over 24 atoms, and those with Pr, Nd or a noble gas.", "properties": {"valence offset": {"bar": "missed, with a mean error in a change of 0.92 eV, against a bar of 0.35 and 1.76 for predicting no change", "least_change_taken_as_resolved": "0.95 eV"}, "conduction offset": {"bar": "missed, with a mean error in a change of 0.70 eV, against a bar of 0.35 and 1.42 for predicting no change", "least_change_taken_as_resolved": "0.95 eV"}}}, "warnings": ["Only those faces of In₂O₃ that have small cells were tried, so it may have one of lower energy.", "Nothing tests how far the two crystals would react in time, or whether this interface could be grown. Other faces, endings or oxygen contents can give very different values."], "substrate": {"formula": "HfO2", "space_group": "Pca2_1", "lattice_lengths_A": [5.223, 5.015, 5.037], "face": "(110)", "cells_in_the_ending": 1, "outer_planes_before_relaxing": "HfO₃, Hf at 0.4 Å, O at 0.9 Å, O at 1.3 Å", "on_the_relaxed_bare_face": "each element's outermost atom lies at a depth of 0.0 Å for O and 0.4 Å for Hf", "hse06_gap_eV": 6.04, "r2scan_rvv10_gap_without_spin_orbit_coupling_eV": 4.95, "spin_orbit_coupling_included": true, "bare_ionisation_energy_eV": 7.11, "bare_electron_affinity_eV": 1.07}, "film": {"formula": "In2O3", "space_group": "Ia-3", "lattice_lengths_A": [10.15, 10.15, 10.15], "face": "(110)", "cells_in_the_ending": 1, "outer_planes_before_relaxing": "InO₃, In₃O₂ at 0.4 Å, O at 0.6 Å, In₃O₃ at 2.0 Å", "on_the_relaxed_bare_face": "each element's outermost atom lies at a depth of 0.0 Å for O and 0.3 Å for In", "note": "The lattice lengths are the unstrained crystal's, and the bare levels the strained film's.", "hse06_gap_eV": 2.6, "r2scan_rvv10_gap_without_spin_orbit_coupling_eV": 1.61, "spin_orbit_coupling_included": true, "bare_ionisation_energy_eV": 7.12, "bare_electron_affinity_eV": 4.52}, "fit": "1 cell of In₂O₃(110) on 2 of HfO₂(110), with [1-11] along [1-11], in 72.9 Å² and 240 atoms; the film is strained by +0.9% and −0.8% in the plane and +0.1% along its normal", "values": {"valence_offset_eV": -0.23, "conduction_offset_eV": -3.67, "work_of_separation_J_per_m2": 3.12, "shortest_distance_across_A": 2.06, "interface_dipole_eV": -0.22, "alignment": "staggered (type II), with the lower conduction edge in In₂O₃ and the higher valence edge in HfO₂"}, "standard_errors": {"work_of_separation_J_per_m2": 0.03, "valence_offset_eV": 0.02, "conduction_offset_eV": 0.02, "shortest_distance_across_A": 0.01}, "definitions": {"valence_offset_eV": "The film's valence edge less the substrate's.", "conduction_offset_eV": "The film's conduction edge less the substrate's.", "work_of_separation_J_per_m2": "The energy to part the interface into two relaxed slabs, with the film still strained.", "shortest_distance_across_A": "The shortest distance between an atom of the substrate and one of the film.", "interface_dipole_eV": "How far joining raises the film's levels against the substrate's, from where a common vacuum level puts them.", "standard_errors": "Rough allowances for tied endings, a field in a slab, charge in r²SCAN's bands or a semimetal's gap on the k-mesh. They aren't statistical, and leave out the method's own error."}, "search": ["the learned potential PET-MAD, with D3's dispersion, relaxed 128 placings of 4 pairs of endings, and has a work of separation of 3.10 J/m² for this one", "HfO₂ ends, before relaxing and in one cell of its face, in HfO₃, Hf at 0.4 Å, O at 0.9 Å, O at 1.3 Å", "In₂O₃ ends, before relaxing and in one cell of its face, in InO₃, In₃O₂ at 0.4 Å, O at 0.6 Å, In₃O₃ at 2.0 Å"], "other_endings": ["in the same DFT with In₂O₃ ending in In₃O₃, InO₃ at 0.4 Å, InO₃ at 1.8 Å, In₃O₂ at 2.1 Å, which ranks 0.05 J/m² behind: valence offset −0.19 eV, conduction offset −3.63 eV, dipole −0.21 eV and work of separation 3.07 J/m², with a bare ionisation energy of 7.08 eV for In₂O₃ and O–Hf nearest across (its joined cell's furthest atom, of O, moved 0.43 Å)", "in the same DFT with HfO₂ ending in O, Hf₂O at 0.6 Å, O₂ at 0.9 Å, HfO₃ at 2.4 Å, which ranks 0.12 J/m² behind: valence offset −0.11 eV, conduction offset −3.55 eV, dipole −0.16 eV and work of separation 3.14 J/m², with a bare ionisation energy of 7.17 eV for HfO₂ and O–Hf nearest across (its joined cell's furthest atom, of O, moved 0.34 Å)", "another pair of endings ties with the first, in this ranking or in the potential's alone, so its values could have come first"], "bonding": "shortest distance across 2.06 Å (O–Hf, the film's atom first); contacts within 1.17 times their covalent radii and 0.7 Å of both atoms' shortest: O–Hf 8.2 per nm² at 2.06–2.34 Å, In–O 9.6 per nm² at 2.07–2.32 Å", "structure": {"cell_A": [[5.037, 7.24, 0.0], [-5.037, 7.24, 0.0], [0.0, 0.0, 51.2]], "symbols": "O O O Hf Hf O O Hf Hf O O O O O O Hf Hf O O Hf Hf O O O O O O Hf Hf O O Hf Hf O O O O O O Hf Hf O O Hf Hf O O O O O O Hf Hf O O Hf Hf O O O O O O Hf Hf O O Hf Hf O O O O O O Hf Hf O O Hf Hf O O O O O O Hf Hf O O Hf Hf O O O O O O Hf Hf O O Hf Hf O O O O O O Hf Hf O O Hf Hf O O O In O O O In In O O O In O O In O In In O In O O In O O O In In O O O In O O In O In In O In O O In O O O In In O O O In O O In O In In O In O O In O O O In In O O O In O O In O In In O In O O In O O O In In O O O In O O In O In In O In O O In O O O In In O O O In O O In O In In O In O O", "substrate_atoms": 120, "positions_from_the_learned_potential_A": [[1.21, 3.31, 6.52], [-1.64, 7.71, 6.55], [-1.22, 10.48, 6.69], [0.03, 4.9, 6.96], [-0.06, 1.58, 6.99], [0.85, 6.81, 7.04], [3.27, 5.32, 7.85], [-2.51, 10.6, 8.27], [2.54, 7.16, 8.29], [-3.76, 8.91, 8.62], [0.75, 4.51, 8.72], [-1.22, 8.87, 8.73], [1.26, 6.79, 10.09], [-1.81, 11.18, 10.14], [3.78, 6.7, 10.23], [0.02, 1.24, 10.41], [-0.02, 5.04, 10.55], [0.7, 3.07, 11.0], [-1.82, 8.82, 11.45], [2.52, 6.87, 11.95], [-2.52, 10.62, 12.08], [1.26, 5.2, 12.22], [-4.34, 7.93, 12.3], [-1.26, 12.33, 12.34], [1.26, 3.04, 13.74], [-1.82, 7.43, 13.78], [-1.26, 10.16, 13.85], [0.0, 4.74, 14.0], [0.0, 1.25, 14.12], [0.69, 6.54, 14.63], [3.21, 5.05, 15.06], [-2.52, 10.35, 15.57], [2.52, 6.85, 15.7], [-3.78, 8.67, 15.84], [0.69, 4.16, 15.92], [-1.26, 8.56, 15.95], [1.26, 6.51, 17.36], [-1.82, 10.91, 17.39], [3.78, 6.39, 17.47], [0.0, 0.98, 17.61], [0.0, 4.72, 17.74], [0.73, 2.78, 18.19], [-1.76, 8.55, 18.76], [2.52, 6.59, 19.19], [-2.53, 10.33, 19.36], [1.27, 4.93, 19.44], [-4.33, 7.62, 19.52], [-1.23, 11.99, 19.63], [1.16, 2.73, 20.84], [3.25, 6.96, 21.03], [-1.32, 10.03, 21.33], [0.04, 4.42, 21.21], [0.02, 0.92, 21.36], [0.67, 6.34, 21.76], [-1.36, 12.11, 23.01], [-2.32, 10.08, 23.22], [2.34, 6.47, 22.9], [-3.7, 8.53, 22.92], [1.17, 4.25, 22.99], [-1.26, 8.2, 23.17], [1.21, 10.55, 6.52], [3.4, 7.71, 6.55], [-1.22, 3.24, 6.69], [0.03, 12.14, 6.96], [-0.06, 8.82, 6.99], [-4.19, 6.81, 7.04], [-1.77, 5.32, 7.85], [2.53, 10.6, 8.27], [-2.5, 7.16, 8.29], [1.27, 8.91, 8.62], [0.75, 11.75, 8.72], [3.82, 8.87, 8.73], [-3.78, 6.79, 10.09], [-1.81, 3.94, 10.14], [-1.26, 6.7, 10.23], [0.02, 8.48, 10.41], [-0.02, 12.28, 10.55], [0.7, 10.31, 11.0], [3.21, 8.82, 11.45], [-2.52, 6.87, 11.95], [2.52, 10.62, 12.08], [1.26, 12.44, 12.22], [0.69, 7.93, 12.3], [-1.26, 5.09, 12.34], [1.26, 10.28, 13.74], [3.21, 7.43, 13.78], [-1.26, 2.92, 13.85], [0.0, 11.99, 14.0], [0.0, 8.49, 14.12], [-4.34, 6.54, 14.63], [-1.82, 5.05, 15.06], [2.52, 10.35, 15.57], [-2.52, 6.85, 15.7], [1.26, 8.67, 15.84], [0.69, 11.4, 15.92], [3.78, 8.56, 15.95], [-3.78, 6.51, 17.36], [-1.82, 3.67, 17.39], [-1.26, 6.39, 17.47], [0.0, 8.22, 17.61], [0.0, 11.96, 17.74], [0.72, 10.02, 18.21], [3.25, 8.53, 18.72], [-2.52, 6.58, 19.2], [2.5, 10.32, 19.32], [1.27, 12.15, 19.46], [0.74, 7.7, 19.53], [-1.25, 4.76, 19.57], [1.23, 10.01, 20.98], [-1.81, 7.12, 21.0], [-1.28, 2.57, 21.13], [0.06, 11.71, 21.34], [-0.05, 8.26, 21.38], [-4.24, 6.27, 21.84], [-1.62, 4.74, 22.39], [2.61, 10.0, 22.85], [-2.48, 6.55, 22.95], [1.28, 8.42, 23.07], [1.08, 11.23, 23.2], [3.78, 7.97, 23.2], [2.37, 10.41, 44.46], [1.78, 4.43, 44.66], [-4.01, 8.23, 44.68], [-1.36, 4.86, 44.58], [-2.77, 6.47, 44.39], [2.18, 6.44, 44.42], [-1.31, 7.99, 44.39], [0.96, 11.93, 44.44], [1.63, 8.45, 44.51], [-2.51, 9.73, 44.25], [3.78, 6.55, 43.1], [-1.35, 2.64, 42.95], [0.07, 4.39, 43.06], [-0.86, 10.22, 42.82], [0.07, 1.01, 42.77], [0.05, 8.26, 42.82], [0.96, 6.3, 42.67], [0.04, 12.12, 42.52], [-3.61, 6.59, 42.39], [1.37, 2.75, 42.42], [2.59, 6.7, 41.18], [-1.36, 8.0, 41.12], [-0.88, 4.69, 41.13], [1.4, 8.57, 41.1], [2.93, 10.06, 40.92], [-2.1, 10.06, 40.96], [1.4, 11.53, 40.86], [4.15, 8.18, 40.8], [-1.36, 12.14, 40.81], [-2.43, 6.18, 40.7], [1.4, 2.93, 39.5], [1.5, 6.29, 39.43], [0.07, 8.01, 39.41], [-4.01, 6.6, 39.23], [0.08, 11.87, 39.17], [0.08, 4.63, 39.17], [-0.87, 9.91, 39.11], [0.08, 1.26, 38.93], [-1.34, 2.98, 38.92], [-1.25, 6.34, 38.85], [-2.44, 10.31, 37.62], [1.5, 11.62, 37.53], [1.03, 8.31, 37.53], [-1.25, 12.2, 37.48], [2.26, 6.45, 37.38], [-2.79, 6.45, 37.38], [3.79, 7.93, 37.28], [1.04, 4.57, 37.22], [-3.53, 8.52, 37.22], [2.59, 9.82, 37.14], [-1.25, 6.55, 35.9], [-1.34, 9.91, 35.84], [0.08, 11.63, 35.82], [-0.88, 2.98, 35.64], [0.08, 8.26, 35.58], [0.08, 1.01, 35.58], [-4.01, 6.29, 35.52], [0.07, 4.88, 35.34], [1.49, 6.6, 35.33], [1.4, 9.96, 35.26], [-2.44, 6.69, 34.02], [3.69, 7.99, 33.94], [-0.88, 11.94, 33.94], [-3.63, 8.58, 33.88], [-2.1, 10.06, 33.79], [2.94, 10.06, 33.79], [1.41, 4.31, 33.69], [-0.88, 8.2, 33.63], [-1.35, 4.89, 33.63], [2.59, 6.2, 33.55], [1.4, 10.17, 32.31], [-3.54, 6.29, 32.25], [0.07, 0.77, 32.23], [1.03, 6.6, 32.05], [0.08, 4.63, 31.99], [0.08, 11.88, 31.99], [-0.87, 2.67, 31.93], [0.08, 8.5, 31.75], [-1.34, 10.22, 31.73], [3.79, 6.34, 31.67], [2.6, 10.31, 30.43], [1.5, 4.38, 30.35], [-4.0, 8.31, 30.35], [-1.25, 4.96, 30.29], [-2.78, 6.45, 30.2], [2.25, 6.45, 30.19], [-1.25, 7.93, 30.1], [1.04, 11.81, 30.04], [1.5, 8.52, 30.04], [-2.45, 9.82, 29.96], [3.78, 6.55, 28.72], [-1.35, 2.65, 28.67], [0.09, 4.38, 28.67], [-0.86, 10.22, 28.46], [0.07, 1.01, 28.44], [0.08, 8.25, 28.39], [1.02, 6.29, 28.31], [0.06, 12.14, 28.19], [-3.54, 6.62, 28.14], [1.4, 2.71, 28.09], [2.56, 6.71, 26.82], [-1.33, 8.0, 26.72], [-0.83, 4.62, 26.8], [1.38, 8.56, 26.62], [2.91, 10.06, 26.65], [-2.08, 10.07, 26.66], [1.4, 11.56, 26.54], [4.16, 8.18, 26.5], [-1.37, 12.19, 26.45], [-2.38, 6.15, 26.42], [1.47, 2.83, 25.14], [1.57, 6.32, 24.89], [0.02, 8.03, 24.94], [-3.85, 6.55, 24.77], [0.05, 11.95, 24.85], [0.14, 4.57, 24.85], [-0.92, 10.04, 24.82], [0.13, 1.2, 24.72], [-1.39, 2.99, 24.6], [-1.21, 6.16, 24.62]], "relaxed_positions_A": [[1.21, 3.31, 6.52], [-1.64, 7.71, 6.55], [-1.22, 10.48, 6.69], [0.03, 4.9, 6.96], [-0.06, 1.58, 6.99], [0.85, 6.81, 7.04], [3.27, 5.32, 7.85], [-2.51, 10.6, 8.27], [2.54, 7.16, 8.29], [-3.76, 8.91, 8.62], [0.75, 4.51, 8.72], [-1.22, 8.87, 8.73], [1.26, 6.79, 10.09], [-1.81, 11.18, 10.14], [3.78, 6.7, 10.23], [0.02, 1.24, 10.41], [-0.02, 5.04, 10.55], [0.7, 3.07, 11.0], [-1.82, 8.82, 11.45], [2.52, 6.87, 11.95], [-2.52, 10.62, 12.08], [1.26, 5.2, 12.22], [-4.34, 7.93, 12.3], [-1.26, 12.33, 12.34], [1.26, 3.04, 13.74], [-1.82, 7.43, 13.78], [-1.26, 10.16, 13.85], [0.0, 4.74, 14.0], [0.0, 1.25, 14.12], [0.69, 6.54, 14.63], [3.21, 5.05, 15.06], [-2.52, 10.35, 15.57], [2.52, 6.85, 15.7], [-3.78, 8.67, 15.84], [0.69, 4.16, 15.92], [-1.26, 8.56, 15.95], [1.26, 6.51, 17.36], [-1.82, 10.91, 17.39], [3.78, 6.39, 17.47], [0.0, 0.98, 17.61], [0.0, 4.72, 17.74], [0.71, 2.78, 18.21], [-1.77, 8.54, 18.76], [2.52, 6.58, 19.18], [-2.53, 10.32, 19.35], [1.27, 4.92, 19.45], [-4.34, 7.6, 19.52], [-1.24, 11.99, 19.64], [1.18, 2.72, 20.86], [3.22, 6.98, 21.03], [-1.3, 10.02, 21.33], [0.04, 4.41, 21.2], [0.02, 0.91, 21.34], [0.65, 6.33, 21.78], [-1.39, 12.1, 23.0], [-2.34, 10.07, 23.18], [2.34, 6.48, 22.89], [-3.72, 8.52, 22.92], [1.13, 4.21, 22.99], [-1.28, 8.18, 23.17], [1.21, 10.55, 6.52], [3.4, 7.71, 6.55], [-1.22, 3.24, 6.69], [0.03, 12.14, 6.96], [-0.06, 8.82, 6.99], [-4.19, 6.81, 7.04], [-1.77, 5.32, 7.85], [2.53, 10.6, 8.27], [-2.5, 7.16, 8.29], [1.27, 8.91, 8.62], [0.75, 11.75, 8.72], [3.82, 8.87, 8.73], [-3.78, 6.79, 10.09], [-1.81, 3.94, 10.14], [-1.26, 6.7, 10.23], [0.02, 8.48, 10.41], [-0.02, 12.28, 10.55], [0.7, 10.31, 11.0], [3.21, 8.82, 11.45], [-2.52, 6.87, 11.95], [2.52, 10.62, 12.08], [1.26, 12.44, 12.22], [0.69, 7.93, 12.3], [-1.26, 5.09, 12.34], [1.26, 10.28, 13.74], [3.21, 7.43, 13.78], [-1.26, 2.92, 13.85], [0.0, 11.99, 14.0], [0.0, 8.49, 14.12], [-4.34, 6.54, 14.63], [-1.82, 5.05, 15.06], [2.52, 10.35, 15.57], [-2.52, 6.85, 15.7], [1.26, 8.67, 15.84], [0.69, 11.4, 15.92], [3.78, 8.56, 15.95], [-3.78, 6.51, 17.36], [-1.82, 3.67, 17.39], [-1.26, 6.39, 17.47], [0.0, 8.22, 17.61], [0.0, 11.96, 17.74], [0.71, 10.02, 18.23], [3.24, 8.52, 18.72], [-2.51, 6.57, 19.19], [2.51, 10.32, 19.31], [1.26, 12.15, 19.47], [0.72, 7.68, 19.54], [-1.26, 4.77, 19.57], [1.24, 10.01, 20.98], [-1.83, 7.13, 21.01], [-1.27, 2.57, 21.13], [0.06, 11.7, 21.31], [-0.06, 8.25, 21.36], [-4.27, 6.26, 21.85], [-1.64, 4.73, 22.37], [2.6, 10.0, 22.83], [-2.5, 6.52, 22.94], [1.26, 8.42, 23.07], [1.07, 11.24, 23.2], [3.76, 7.98, 23.21], [2.34, 10.41, 44.46], [1.76, 4.43, 44.66], [-4.04, 8.23, 44.68], [-1.39, 4.85, 44.58], [-2.8, 6.46, 44.38], [2.15, 6.43, 44.42], [-1.34, 7.98, 44.39], [0.93, 11.92, 44.44], [1.6, 8.45, 44.51], [-2.53, 9.73, 44.25], [3.75, 6.55, 43.1], [-1.38, 2.63, 42.94], [0.04, 4.38, 43.06], [-0.89, 10.22, 42.81], [0.04, 1.0, 42.77], [0.02, 8.26, 42.82], [0.93, 6.29, 42.67], [0.02, 12.12, 42.52], [-3.63, 6.58, 42.39], [1.34, 2.75, 42.42], [2.56, 6.7, 41.18], [-1.38, 8.0, 41.11], [-0.9, 4.68, 41.12], [1.37, 8.56, 41.1], [2.9, 10.05, 40.92], [-2.13, 10.06, 40.96], [1.37, 11.52, 40.86], [4.12, 8.17, 40.8], [-1.39, 12.13, 40.81], [-2.46, 6.18, 40.7], [1.38, 2.92, 39.49], [1.47, 6.28, 39.43], [0.04, 8.0, 39.41], [-4.04, 6.59, 39.23], [0.05, 11.87, 39.17], [0.05, 4.63, 39.17], [-0.9, 9.9, 39.11], [0.06, 1.25, 38.93], [-1.37, 2.97, 38.91], [-1.28, 6.33, 38.85], [-2.47, 10.3, 37.61], [1.48, 11.61, 37.53], [1.01, 8.31, 37.53], [-1.28, 12.19, 37.47], [2.23, 6.44, 37.37], [-2.82, 6.44, 37.37], [3.76, 7.92, 37.28], [1.01, 4.57, 37.22], [-3.56, 8.51, 37.22], [2.56, 9.81, 37.14], [-1.28, 6.54, 35.9], [-1.37, 9.9, 35.84], [0.05, 11.63, 35.82], [-0.9, 2.97, 35.64], [0.05, 8.25, 35.58], [0.05, 1.01, 35.58], [-4.03, 6.28, 35.52], [0.05, 4.87, 35.34], [1.47, 6.6, 35.32], [1.38, 9.95, 35.26], [-2.47, 6.68, 34.02], [3.66, 7.98, 33.94], [-0.91, 11.93, 33.94], [-3.66, 8.57, 33.88], [-2.13, 10.05, 33.78], [2.91, 10.05, 33.78], [1.38, 4.31, 33.68], [-0.91, 8.19, 33.63], [-1.38, 4.88, 33.63], [2.57, 6.19, 33.54], [1.38, 10.16, 32.31], [-3.57, 6.28, 32.24], [0.04, 0.76, 32.22], [1.0, 6.59, 32.05], [0.05, 4.63, 31.99], [0.05, 11.87, 31.99], [-0.9, 2.66, 31.93], [0.06, 8.49, 31.75], [-1.37, 10.21, 31.73], [3.76, 6.33, 31.67], [2.57, 10.3, 30.43], [1.48, 4.37, 30.35], [-4.03, 8.31, 30.35], [-1.28, 4.95, 30.29], [-2.81, 6.44, 30.19], [2.22, 6.44, 30.19], [-1.28, 7.92, 30.09], [1.01, 11.81, 30.03], [1.47, 8.51, 30.04], [-2.47, 9.81, 29.95], [3.75, 6.54, 28.73], [-1.37, 2.64, 28.68], [0.07, 4.37, 28.66], [-0.89, 10.22, 28.46], [0.04, 1.0, 28.43], [0.05, 8.24, 28.38], [1.0, 6.29, 28.32], [0.03, 12.13, 28.17], [-3.56, 6.61, 28.15], [1.38, 2.7, 28.1], [2.53, 6.7, 26.81], [-1.36, 7.99, 26.72], [-0.86, 4.62, 26.8], [1.35, 8.56, 26.63], [2.88, 10.05, 26.64], [-2.11, 10.06, 26.65], [1.37, 11.55, 26.55], [4.12, 8.17, 26.51], [-1.4, 12.18, 26.46], [-2.42, 6.14, 26.41], [1.44, 2.82, 25.15], [1.55, 6.32, 24.89], [-0.0, 8.02, 24.92], [-3.88, 6.54, 24.78], [0.02, 11.94, 24.84], [0.12, 4.56, 24.84], [-0.95, 10.03, 24.81], [0.11, 1.19, 24.72], [-1.42, 2.99, 24.61], [-1.24, 6.14, 24.62]], "largest_force_eV_per_A": 0.047}, "run_times": ["structure search with the learned potential PET-MAD and D3 (240 atoms): 1,190 s on 16 vCPUs (Intel Xeon).", "r²SCAN+rVV10 potentials and edges of a bulk crystal in our DFT code, 2 runs (12 to 40 atoms): 10 to 42 s each on 16 vCPUs (Intel Xeon).", "HSE06 band edges of a bulk crystal in our DFT code (12 atoms): 11 s on 16 vCPUs (AMD EPYC).", "HSE06 band edges of a bulk crystal in our DFT code (40 atoms): 15 s on 60 vCPUs (AMD EPYC).", "r²SCAN+rVV10 relaxation of a slab in our DFT code, 7 runs (120 to 240 atoms): 67 to 1,126 s each on 16 vCPUs (AMD EPYC, Intel Xeon).", "r²SCAN+rVV10 single point of a slab in our DFT code, 3 runs (240 atoms): 312 to 556 s each on 60 vCPUs (AMD EPYC, Intel Xeon).", "r²SCAN+rVV10 single point of a slab in our DFT code, 4 runs (120 atoms): 124 to 218 s each on 16 vCPUs (AMD EPYC, Intel Xeon)."]}